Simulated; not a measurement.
{"series": "Ordered monolayers: R = phenyl; Ge–H* + R–C≡CH → Ge–CH=CHR*", "what_changes": "the face", "about": "These values are gathered from the members' own records, and the series may have further members that aren't given here. A pair of members is compared in the methods that have both. The methods disagree on it if two put it in opposite orders, each by more than any stated margin, and it's otherwise too close to tell if one is within that margin. Signs are counted likewise. A percentage is null where the mean size is within the margin. Agreement between methods doesn't show that they're right.", "quantities": [{"quantity": "the energy of the equation, per molecule, in eV", "methods_and_checks": ["Plane-wave PAW DFT in VASP 6.6.1, at 0 K with no vibrations. rev-vdW-DF2 relaxed the structures, and r²SCAN+rVV10, optB88-vdW and BEEF-vdW are single points on those. Each member's value is that of its density nearest to close packing, of up to three, leaving out any so crowded that a sparser layer is over 0.1 eV lower per molecule and lower even per area, and if possible any with an unbound molecule. Its note gives that density, which also moves its values. These calculations missed our marks against measured monolayers, as their changes of work function are off by 69 to 87%, mostly too negative, and their energies are unchecked. A second, harder search of 55 random layers found a packing over 0.1 eV lower for 3 of them, by up to 0.3 eV (16%). It moved their changes of work function, which depend strongly on the packing, by about 0.14 eV (12%) on average, and by up to 1.6 eV."], "members": [{"member": "Ge(100)-(2×1), with one H on each dimer atom", "note": "At 3.13 molecules per nm².", "rev-vdW-DF2": -2.25, "r²SCAN+rVV10": -2.4, "optB88-vdW": -2.38, "BEEF-vdW": -2.01}, {"member": "Ge(111), with one H on each top Ge atom", "note": "At 3.61 molecules per nm².", "rev-vdW-DF2": -2.24, "r²SCAN+rVV10": -2.37, "optB88-vdW": -2.36, "BEEF-vdW": -2.08}], "agreement": {"margin": 0.1, "all methods": {"on_each_member's_sign": {"agree": 2, "disagree": 0}, "on_each_pair's_order": {"agree": 0, "disagree": 0, "too_close_to_tell": 1}}, "r²SCAN+rVV10 against rev-vdW-DF2": {"on_each_member's_sign": {"agree": 2, "disagree": 0}, "on_each_pair's_order": {"agree": 0, "disagree": 0, "too_close_to_tell": 1}, "mean_difference": -0.14, "mean_absolute_difference_as_percent_of_the_mean_size": 6.2, "mean_absolute_difference_in_changes_between_members_as_percent_of_their_mean_size": null}, "optB88-vdW against rev-vdW-DF2": {"on_each_member's_sign": {"agree": 2, "disagree": 0}, "on_each_pair's_order": {"agree": 0, "disagree": 0, "too_close_to_tell": 1}, "mean_difference": -0.125, "mean_absolute_difference_as_percent_of_the_mean_size": 5.6, "mean_absolute_difference_in_changes_between_members_as_percent_of_their_mean_size": null}, "BEEF-vdW against rev-vdW-DF2": {"on_each_member's_sign": {"agree": 2, "disagree": 0}, "on_each_pair's_order": {"agree": 0, "disagree": 0, "too_close_to_tell": 1}, "mean_difference": 0.2, "mean_absolute_difference_as_percent_of_the_mean_size": 8.9, "mean_absolute_difference_in_changes_between_members_as_percent_of_their_mean_size": null}}}, {"quantity": "the change of work function, in eV", "methods_and_checks": ["Plane-wave PAW DFT in VASP 6.6.1, at 0 K with no vibrations. rev-vdW-DF2 relaxed the structures, and r²SCAN+rVV10, optB88-vdW and BEEF-vdW are single points on those. Each member's value is that of its density nearest to close packing, of up to three, leaving out any so crowded that a sparser layer is over 0.1 eV lower per molecule and lower even per area, and if possible any with an unbound molecule. Its note gives that density, which also moves its values. These calculations missed our marks against measured monolayers, as their changes of work function are off by 69 to 87%, mostly too negative, and their energies are unchecked. A second, harder search of 55 random layers found a packing over 0.1 eV lower for 3 of them, by up to 0.3 eV (16%). It moved their changes of work function, which depend strongly on the packing, by about 0.14 eV (12%) on average, and by up to 1.6 eV."], "members": [{"member": "Ge(100)-(2×1), with one H on each dimer atom", "note": "At 3.13 molecules per nm².", "rev-vdW-DF2": -0.78, "r²SCAN+rVV10": -0.79, "optB88-vdW": -0.79, "BEEF-vdW": -0.78}, {"member": "Ge(111), with one H on each top Ge atom", "note": "At 3.61 molecules per nm².", "rev-vdW-DF2": -0.82, "r²SCAN+rVV10": -0.83, "optB88-vdW": -0.83, "BEEF-vdW": -0.82}], "agreement": {"margin": 0.3, "all methods": {"on_each_member's_sign": {"agree": 2, "disagree": 0}, "on_each_pair's_order": {"agree": 0, "disagree": 0, "too_close_to_tell": 1}}, "r²SCAN+rVV10 against rev-vdW-DF2": {"on_each_member's_sign": {"agree": 2, "disagree": 0}, "on_each_pair's_order": {"agree": 0, "disagree": 0, "too_close_to_tell": 1}, "mean_difference": -0.01, "mean_absolute_difference_as_percent_of_the_mean_size": 1.3, "mean_absolute_difference_in_changes_between_members_as_percent_of_their_mean_size": null}, "optB88-vdW against rev-vdW-DF2": {"on_each_member's_sign": {"agree": 2, "disagree": 0}, "on_each_pair's_order": {"agree": 0, "disagree": 0, "too_close_to_tell": 1}, "mean_difference": -0.01, "mean_absolute_difference_as_percent_of_the_mean_size": 1.3, "mean_absolute_difference_in_changes_between_members_as_percent_of_their_mean_size": null}, "BEEF-vdW against rev-vdW-DF2": {"on_each_member's_sign": {"agree": 2, "disagree": 0}, "on_each_pair's_order": {"agree": 0, "disagree": 0, "too_close_to_tell": 1}, "mean_difference": 0.0, "mean_absolute_difference_as_percent_of_the_mean_size": 0.0, "mean_absolute_difference_in_changes_between_members_as_percent_of_their_mean_size": null}}}]}